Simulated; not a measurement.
{"formula": "Y2CuGa3", "space_group": "Fmmm", "property": "Bader charges", "method": {"name": "r²SCAN, with Bader's analysis of the density", "program": "our DFT code", "known_error": "In our tests on over 100 crystals, our DFT code's and VASP's mean charges of an element differed by 0.01 e in the median, and by about 0.3 e at most, in perchlorates, where our DFT code's match a calculation with all the electrons."}, "notes": ["A Bader charge is not an oxidation state: in a salt it's usually smaller, and in an alloy it also counts how the atoms share the space.", "Our own script averages the atoms' charges, and gives any maximum of the density on a bond between two like atoms of a non-metal or metalloid to those atoms.", "Electrons between the atoms, as in an electride, count as an atom's unless the density has a maximum there."], "structure": {"cell": {"a": 7.455, "b": 8.583, "c": 14.876}, "sites": [["Y", "8f", 0.25, 0.25, 0.25], ["Y", "8g", 0.2452, 0, 0], ["Cu", "8i", 0, 0, 0.1673], ["Ga", "8i", 0, 0, 0.3309], ["Ga", "16m", 0, 0.2473, 0.0848]], "relaxed_in": "r²SCAN", "starting_structure": "a guess, made by putting other elements into another crystal's structure, and relaxing or resizing it with learned potentials"}, "values": {"mean_charges_e": {"Y": 1.65, "Cu": -0.74, "Ga": -0.85}, "mean_basin_volumes_Å3": {"Y": 16.1, "Cu": 19.1, "Ga": 22.5}}, "ground_state": {"method": "r²SCAN", "program": "our DFT code", "energy_above_hull_meV_per_atom": 0, "magnetic_order": "none"}, "run_times": {"this_property": ["Our DFT code, r²SCAN single point with Bader charges (12 atoms, 384 k-points): 10 s on 16 vCPUs (AMD EPYC)."]}}